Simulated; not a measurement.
{"material": "I-4 Ni₃P(110) on I4/mmm Ca₄As₂O(001)", "family": "metals on semiconductors and insulators", "design": {"substrate": "Ca4As2O", "film": "Ni3P", "fit": 1}, "method": "One abrupt interface between two stoichiometric slabs in vacuum, at 0 K, with the film strained to the substrate. Indices are on the axes of each space group's standard setting. Each crystal was relaxed beforehand in r²SCAN+rVV10 in VASP. The learned potential PET-MAD ranked its faces and endings, and with D3 chose the arrangement, and but for magnetic metals and some other magnets set the film's thinning and inner displacements and each slab's far face, which DFT holds as they are. r²SCAN+rVV10 in our DFT code (PAW, 480 eV, dipole correction) relaxed up to 6 Å on each side of the interface, and the same atoms of each slab alone, for up to three pairs of endings. The values are those of the pair with the highest work of separation less the cost of its two cuts, which is the potential's less what the bare slabs gain in DFT. Band edges are those of the unstrained bulk crystals in HSE06, plus any spin–orbit shift from r²SCAN in VASP, lined up by the atoms' potentials in each slab's middle, and followed to the interface along any field there.", "check_against_measurements": {"summary": "The barriers were compared with published measurements on 249 pairs, whatever face was measured and with a pair's two barriers related by its measured gap, and were 0.45 eV off for electrons and 0.53 for holes (root mean square), with the largest misses on wide gaps. Their differences between two substrates under one metal beat predicting none, though for electrons only narrowly without the gaps of over 5 eV, but those between two metals on one substrate didn't: they were 0.44 eV off against 0.38, though 70% of those measured at 0.2 eV or more had the right sign. The works were compared with those of 62 pairs, mostly from liquid drops on ceramics or glass and then raised by 28% (the median by which the solid metals' calculated surface energies exceed their liquids' measured surface tensions), and were 0.76 J/m² too high on average, most of all on nitrides, SiC and diamond, and their differences were worse than predicting none (1.04 against 0.54 J/m²). The dipole is unchecked. Where two metals' barriers were calculated to differ by 0.65 eV or more, the measured difference was typically a third of that, so a ranking of metals is the calculation's, and may not hold in real contacts. The 25 electron barriers that were calculated at 0.6 eV or less, with 1.5 eV or more for holes, were 0.5 eV too low on average. About a fifth of the library was added after this comparison: most of its magnets, ordered alloys and semimetals, every crystal of over 24 atoms, and those with Pr, Nd or a noble gas. Eleven electron barriers with those metals, seven of them Cr's, were then 0.77 eV off, or 0.43 without Cr on BN, which was 2.2 eV too low. Three more were stopped unfinished.", "properties": {"electron barrier": {"bar": "missed, with an error in a change of substrate of 0.63 eV, against a bar of 0.40 and 1.31 for predicting no change", "least_change_taken_as_resolved": "0.65 eV"}, "hole barrier": {"bar": "missed, with an error in a change of substrate of 0.80 eV, against a bar of 0.40 and 1.71 for predicting no change", "least_change_taken_as_resolved": "0.8 eV"}}, "failed": {"a barrier's change between two metals on one substrate": "an error of 0.44 eV, against a bar of 0.40 and 0.38 for predicting no change", "work of separation": "an error in a change of 1.04 J/m², against a bar of 0.45 and 0.54 for predicting no change"}}, "known_limit": "Against measurements of liquid metals on crystals with a gap, this method's works of separation did worse than predicting no change. They are those of ideal, clean faces, and can be many times the measured ones, above all on diamond, SiC and nitrides. Our DFT code often warns that a k-mesh, which is shifted off Γ, lacks the crystal's symmetry. For 107 bulk crystals with that warning, the HSE06 gaps were within 0.1 eV of VASP's. Its effect on the slabs is untested.", "warnings": ["Nothing tests whether the two crystals would react, or whether this interface could be grown. Other faces, endings or oxygen contents can give very different values."], "substrate": {"formula": "Ca4As2O", "space_group": "I4/mmm", "lattice_lengths_A": [4.53, 4.53, 15.358], "face": "(001)", "cells_in_the_ending": 1, "outer_planes_before_relaxing": "Ca, As at 0.5 Å, Ca₂O at 2.6 Å", "hse06_gap_eV": 1.86, "r2scan_rvv10_gap_without_spin_orbit_coupling_eV": 1.55, "spin_orbit_coupling_included": true, "bare_ionisation_energy_eV": 3.91, "bare_electron_affinity_eV": 2.05}, "film": {"formula": "Ni3P", "space_group": "I-4", "lattice_lengths_A": [8.844, 8.844, 4.317], "face": "(110)", "cells_in_the_ending": 1, "outer_planes_before_relaxing": "Ni₂, NiP at 0.4 Å, P at 1.0 Å, Ni at 1.3 Å", "note": "The lattice lengths are the unstrained crystal's, and the bare levels the strained film's.", "bare_work_function_eV": 4.89}, "fit": "3 cells of Ni₃P(110) on 4 of Ca₄As₂O(001), with [1-1-3] along [010], in 82.1 Å² and 180 atoms; the film is strained by +2.5% and −1.1% in the plane and −0.3% along its normal", "values": {"electron_barrier_eV": 0.8, "hole_barrier_eV": 1.06, "work_of_separation_J_per_m2": 1.35, "shortest_distance_across_A": 2.5, "interface_dipole_eV": 2.04}, "standard_errors": {}, "definitions": {"electron_barrier_eV": "The substrate's conduction edge less the Fermi level.", "hole_barrier_eV": "The Fermi level less the substrate's valence edge.", "work_of_separation_J_per_m2": "The energy to part the interface into two relaxed slabs, with the film still strained.", "shortest_distance_across_A": "The shortest distance between an atom of the substrate and one of the film.", "interface_dipole_eV": "How far joining raises the film's levels against the substrate's, from where a common vacuum level puts them."}, "search": ["the learned potential PET-MAD, with D3's dispersion, relaxed 32 placings, and has a work of separation of 1.55 J/m² for this one", "Ca₄As₂O ends, before relaxing and in one cell of its face, in Ca, As at 0.5 Å, Ca₂O at 2.6 Å", "Ni₃P ends, before relaxing and in one cell of its face, in Ni₂, NiP at 0.4 Å, P at 1.0 Å, Ni at 1.3 Å"], "other_endings": [], "bonding": "shortest distance across 2.50 Å (Ni–As, the film's atom first); contacts within 1.17 times their covalent radii and 0.7 Å of both atoms' shortest: Ni–As 4.9 per nm² at 2.50–2.65 Å, Ni–Ca 14.6 per nm² at 2.52–3.36 Å, P–Ca 3.7 per nm² at 2.90–3.13 Å", "structure": {"cell_A": [[9.061, 0.0, 0.0], [0.0, 9.061, 0.0], [0.0, 0.0, 48.0]], "symbols": "Ca As Ca Ca O As Ca Ca As Ca Ca O As Ca Ca As Ca Ca O As Ca Ca As Ca Ca O As Ca Ca As Ca Ca O As Ca Ca As Ca Ca O As Ca Ca As Ca Ca O As Ca Ca As Ca Ca O As Ca Ca As Ca Ca O As Ca Ca As Ca Ca O As Ca Ca As Ca Ca O As Ca Ca As Ca Ca O As Ca Ni Ni P Ni P Ni Ni Ni Ni Ni Ni P Ni P Ni Ni Ni Ni P Ni P Ni Ni Ni Ni Ni Ni P Ni P Ni Ni Ni Ni P Ni P Ni Ni Ni Ni Ni Ni P Ni P Ni Ni Ni Ni P Ni P Ni Ni Ni Ni Ni Ni P Ni P Ni Ni Ni Ni P Ni P Ni Ni Ni Ni Ni Ni P Ni P Ni Ni Ni Ni P Ni P Ni Ni Ni Ni Ni Ni P Ni P Ni Ni", "substrate_atoms": 84, "positions_from_the_learned_potential_A": [[0.0, 0.0, 7.37], [2.26, 2.26, 7.78], [2.26, 0.0, 9.89], [9.06, 2.27, 9.89], [9.06, 9.06, 9.84], [2.27, 2.27, 11.99], [0.0, 0.0, 12.52], [2.27, 2.27, 14.93], [0.0, 0.0, 15.46], [0.0, 2.27, 17.56], [2.27, 0.0, 17.56], [2.27, 2.27, 17.56], [4.53, 4.53, 19.67], [2.27, 2.27, 20.2], [0.0, 0.0, 22.61], [2.27, 2.27, 23.14], [2.25, 0.01, 25.19], [0.0, 2.26, 25.24], [0.01, 0.0, 25.11], [2.21, 2.21, 27.39], [4.53, 4.45, 27.76], [0.0, 4.53, 7.37], [2.26, 6.79, 7.78], [2.26, 4.53, 9.89], [9.06, 6.8, 9.89], [9.06, 4.53, 9.84], [2.27, 6.8, 11.99], [0.0, 4.53, 12.52], [2.27, 6.8, 14.93], [0.0, 4.53, 15.46], [0.0, 6.8, 17.56], [2.27, 4.53, 17.56], [2.27, 6.8, 17.56], [4.53, 9.06, 19.67], [2.27, 6.8, 20.2], [0.0, 4.53, 22.61], [2.27, 6.8, 23.14], [2.26, 4.51, 25.25], [0.02, 6.81, 25.16], [9.06, 4.53, 25.2], [2.3, 6.81, 27.42], [4.51, 0.02, 27.64], [4.53, 0.0, 7.37], [6.79, 2.26, 7.78], [6.79, 0.0, 9.89], [4.53, 2.27, 9.89], [4.53, 9.06, 9.84], [6.8, 2.27, 11.99], [4.53, 0.0, 12.52], [6.8, 2.27, 14.93], [4.53, 0.0, 15.46], [4.53, 2.27, 17.56], [6.8, 0.0, 17.56], [6.8, 2.27, 17.56], [9.06, 4.53, 19.67], [6.8, 2.27, 20.2], [4.53, 0.0, 22.61], [6.8, 2.27, 23.14], [6.81, 0.01, 25.18], [4.51, 2.26, 25.19], [4.53, 9.06, 25.16], [6.76, 2.23, 27.39], [8.94, 4.68, 27.68], [4.53, 4.53, 7.37], [6.79, 6.79, 7.78], [6.79, 4.53, 9.89], [4.53, 6.8, 9.89], [4.53, 4.53, 9.84], [6.8, 6.8, 11.99], [4.53, 4.53, 12.52], [6.8, 6.8, 14.93], [4.53, 4.53, 15.46], [4.53, 6.8, 17.56], [6.8, 4.53, 17.56], [6.8, 6.8, 17.56], [9.06, 9.06, 19.67], [6.8, 6.8, 20.2], [4.53, 4.53, 22.61], [6.8, 6.8, 23.14], [6.79, 4.52, 25.19], [4.54, 6.79, 25.22], [4.53, 4.52, 25.22], [6.88, 6.85, 27.21], [0.03, 9.01, 27.84], [8.23, 5.21, 40.63], [5.78, 6.28, 40.62], [6.25, 4.18, 40.46], [4.84, 8.7, 40.38], [6.76, 0.73, 40.1], [7.29, 7.7, 39.59], [0.15, 5.93, 38.58], [6.78, 5.37, 38.53], [5.06, 7.08, 38.25], [5.68, 0.44, 38.12], [7.56, 7.54, 37.21], [6.72, 4.01, 36.87], [8.52, 5.2, 36.29], [7.06, 0.43, 36.37], [6.17, 6.0, 35.98], [5.09, 8.42, 35.93], [6.66, 3.89, 34.63], [7.24, 7.95, 34.61], [7.72, 5.83, 34.17], [6.49, 1.24, 34.29], [5.27, 8.52, 33.67], [5.75, 6.35, 33.41], [7.75, 4.42, 32.41], [8.31, 6.87, 32.27], [6.64, 8.6, 31.94], [4.17, 7.94, 31.92], [6.1, 6.1, 31.09], [8.16, 5.52, 30.48], [7.1, 3.59, 29.95], [5.51, 8.02, 30.14], [7.48, 7.4, 29.53], [6.6, 1.02, 29.64], [5.21, 2.19, 40.63], [2.76, 3.26, 40.62], [3.23, 1.16, 40.46], [1.82, 5.68, 40.38], [3.74, 6.77, 40.1], [4.27, 4.68, 39.59], [6.19, 2.91, 38.58], [3.76, 2.35, 38.53], [2.04, 4.05, 38.25], [2.66, 6.48, 38.12], [4.54, 4.52, 37.21], [3.7, 0.99, 36.87], [5.5, 2.18, 36.29], [4.04, 6.48, 36.37], [3.15, 2.98, 35.98], [2.07, 5.4, 35.93], [3.58, 0.84, 34.64], [4.21, 4.93, 34.66], [4.68, 2.81, 34.27], [3.43, 7.3, 34.27], [2.22, 5.48, 33.75], [2.73, 3.33, 33.39], [4.72, 1.42, 32.53], [5.35, 3.86, 32.48], [3.62, 5.63, 32.15], [1.11, 5.08, 32.01], [3.02, 2.95, 31.04], [5.2, 2.5, 30.64], [4.03, 0.65, 30.26], [2.56, 4.99, 30.31], [4.66, 4.56, 30.28], [3.49, 7.01, 29.7], [2.19, 8.23, 40.63], [8.8, 0.24, 40.62], [0.21, 7.2, 40.46], [7.86, 2.66, 40.38], [0.72, 3.75, 40.1], [1.25, 1.66, 39.59], [3.17, 8.95, 38.58], [0.74, 8.39, 38.53], [8.08, 1.03, 38.25], [8.7, 3.46, 38.12], [1.52, 1.5, 37.21], [0.68, 7.03, 36.87], [2.48, 8.22, 36.29], [1.02, 3.45, 36.37], [0.13, 9.02, 35.98], [8.11, 2.38, 35.93], [0.59, 6.89, 34.6], [1.18, 1.89, 34.63], [1.65, 8.85, 34.18], [0.4, 4.25, 34.29], [8.26, 2.46, 33.68], [8.78, 0.29, 33.29], [1.66, 7.49, 32.4], [2.31, 0.82, 32.3], [0.63, 2.5, 32.08], [7.16, 1.95, 31.89], [9.02, 8.96, 30.85], [2.09, 8.58, 30.5], [1.02, 6.58, 29.9], [8.61, 1.95, 30.21], [1.64, 1.54, 29.68], [0.62, 3.89, 30.06]], "relaxed_positions_A": [[0.0, 0.0, 7.37], [2.26, 2.26, 7.78], [2.26, 0.0, 9.89], [9.06, 2.27, 9.89], [9.06, 9.06, 9.84], [2.27, 2.27, 11.99], [0.0, 0.0, 12.52], [2.27, 2.27, 14.93], [0.0, 0.0, 15.46], [0.0, 2.27, 17.56], [2.27, 0.0, 17.56], [2.27, 2.27, 17.56], [4.53, 4.53, 19.67], [2.27, 2.27, 20.2], [0.0, 0.0, 22.61], [2.27, 2.27, 23.14], [2.25, 0.01, 25.18], [0.01, 2.26, 25.24], [0.01, 0.0, 25.06], [2.22, 2.2, 27.35], [4.59, 4.52, 27.77], [0.0, 4.53, 7.37], [2.26, 6.79, 7.78], [2.26, 4.53, 9.89], [9.06, 6.8, 9.89], [9.06, 4.53, 9.84], [2.27, 6.8, 11.99], [0.0, 4.53, 12.52], [2.27, 6.8, 14.93], [0.0, 4.53, 15.46], [0.0, 6.8, 17.56], [2.27, 4.53, 17.56], [2.27, 6.8, 17.56], [4.53, 9.06, 19.67], [2.27, 6.8, 20.2], [0.0, 4.53, 22.61], [2.27, 6.8, 23.14], [2.27, 4.51, 25.26], [0.01, 6.81, 25.16], [9.06, 4.53, 25.17], [2.31, 6.8, 27.39], [4.48, 0.04, 27.66], [4.53, 0.0, 7.37], [6.79, 2.26, 7.78], [6.79, 0.0, 9.89], [4.53, 2.27, 9.89], [4.53, 9.06, 9.84], [6.8, 2.27, 11.99], [4.53, 0.0, 12.52], [6.8, 2.27, 14.93], [4.53, 0.0, 15.46], [4.53, 2.27, 17.56], [6.8, 0.0, 17.56], [6.8, 2.27, 17.56], [9.06, 4.53, 19.67], [6.8, 2.27, 20.2], [4.53, 0.0, 22.61], [6.8, 2.27, 23.14], [6.81, 0.01, 25.2], [4.52, 2.27, 25.2], [4.53, 9.06, 25.14], [6.77, 2.24, 27.38], [8.96, 4.67, 27.7], [4.53, 4.53, 7.37], [6.79, 6.79, 7.78], [6.79, 4.53, 9.89], [4.53, 6.8, 9.89], [4.53, 4.53, 9.84], [6.8, 6.8, 11.99], [4.53, 4.53, 12.52], [6.8, 6.8, 14.93], [4.53, 4.53, 15.46], [4.53, 6.8, 17.56], [6.8, 4.53, 17.56], [6.8, 6.8, 17.56], [9.06, 9.06, 19.67], [6.8, 6.8, 20.2], [4.53, 4.53, 22.61], [6.8, 6.8, 23.14], [6.8, 4.53, 25.19], [4.55, 6.8, 25.21], [4.53, 4.53, 25.18], [6.88, 6.85, 27.22], [0.05, 9.01, 27.88], [8.22, 5.21, 40.67], [5.78, 6.28, 40.66], [6.24, 4.18, 40.5], [4.83, 8.7, 40.42], [6.76, 0.73, 40.14], [7.28, 7.7, 39.63], [0.14, 5.93, 38.62], [6.77, 5.36, 38.57], [5.06, 7.07, 38.29], [5.67, 0.44, 38.16], [7.55, 7.54, 37.26], [6.71, 4.01, 36.91], [8.51, 5.2, 36.33], [7.05, 0.43, 36.41], [6.16, 6.0, 36.02], [5.08, 8.42, 35.97], [6.66, 3.88, 34.66], [7.23, 7.94, 34.65], [7.73, 5.82, 34.19], [6.47, 1.23, 34.31], [5.25, 8.5, 33.71], [5.75, 6.33, 33.45], [7.73, 4.43, 32.43], [8.29, 6.88, 32.29], [6.61, 8.6, 31.96], [4.16, 7.94, 31.97], [6.06, 6.1, 31.13], [8.13, 5.52, 30.5], [7.06, 3.59, 30.02], [5.49, 8.03, 30.16], [7.48, 7.4, 29.58], [6.59, 1.03, 29.68], [5.2, 2.19, 40.67], [2.76, 3.26, 40.66], [3.22, 1.16, 40.5], [1.81, 5.68, 40.42], [3.74, 6.77, 40.14], [4.26, 4.68, 39.63], [6.18, 2.91, 38.62], [3.75, 2.34, 38.57], [2.03, 4.05, 38.29], [2.65, 6.48, 38.16], [4.53, 4.52, 37.26], [3.69, 0.99, 36.91], [5.49, 2.18, 36.33], [4.03, 6.47, 36.41], [3.14, 2.98, 36.02], [2.06, 5.4, 35.97], [3.57, 0.83, 34.66], [4.21, 4.92, 34.69], [4.68, 2.79, 34.29], [3.4, 7.28, 34.3], [2.22, 5.44, 33.79], [2.74, 3.29, 33.41], [4.71, 1.41, 32.55], [5.33, 3.86, 32.49], [3.59, 5.63, 32.18], [1.11, 5.1, 32.05], [3.02, 2.94, 31.05], [5.19, 2.49, 30.66], [4.0, 0.63, 30.28], [2.54, 4.99, 30.33], [4.64, 4.55, 30.28], [3.49, 7.0, 29.76], [2.18, 8.23, 40.67], [8.8, 0.24, 40.66], [0.2, 7.2, 40.5], [7.85, 2.66, 40.42], [0.72, 3.75, 40.14], [1.24, 1.66, 39.63], [3.16, 8.95, 38.62], [0.73, 8.38, 38.57], [8.08, 1.03, 38.29], [8.69, 3.46, 38.16], [1.51, 1.5, 37.26], [0.67, 7.03, 36.91], [2.47, 8.22, 36.33], [1.01, 3.45, 36.41], [0.12, 9.02, 36.02], [8.1, 2.38, 35.97], [0.59, 6.88, 34.62], [1.17, 1.88, 34.67], [1.65, 8.84, 34.2], [0.39, 4.23, 34.32], [8.25, 2.42, 33.72], [8.77, 0.26, 33.31], [1.65, 7.5, 32.42], [2.29, 0.83, 32.32], [0.62, 2.51, 32.13], [7.16, 1.93, 31.93], [9.0, 8.96, 30.87], [2.07, 8.57, 30.51], [1.0, 6.58, 29.99], [8.59, 1.96, 30.22], [1.62, 1.55, 29.71], [0.58, 3.9, 30.11]], "largest_force_eV_per_A": 0.022}, "run_times": ["structure search with the learned potential PET-MAD and D3 (180 atoms): 397 s on 16 vCPUs (AMD EPYC).", "r²SCAN+rVV10 potentials and edges of a bulk crystal in our DFT code (7 atoms): 5 s on 16 vCPUs (AMD EPYC).", "HSE06 band edges of a bulk crystal in our DFT code (7 atoms): 9 s on 16 vCPUs (AMD EPYC).", "r²SCAN+rVV10 relaxation of a slab in our DFT code, 3 runs (84 to 180 atoms): 47 to 1,074 s each on 16 vCPUs (AMD EPYC, Intel Xeon).", "r²SCAN+rVV10 single point of a slab in our DFT code (180 atoms): 327 s on 60 vCPUs (AMD EPYC).", "r²SCAN+rVV10 single point of a slab in our DFT code, 2 runs (84 to 96 atoms): 104 to 140 s each on 16 vCPUs (AMD EPYC)."]}